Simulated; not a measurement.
{"series": "Thermal ALD on C49-TiSi₂(021) with SiH3CH3", "what_changes": "the metal's precursor", "about": "These values are gathered from the members' own records, and the series may have further members that aren't given here. A pair of members is compared in the methods that have both. The methods disagree on it if two put it in opposite orders, each by more than any stated margin, and it's otherwise too close to tell if one is within that margin. Signs are counted likewise. A percentage is null where the mean size is within the margin. Agreement between methods doesn't show that they're right.", "quantities": [{"quantity": "the lowest temperature at which the precursor by itself goes on depositing its metal, or a carbide, nitride, oxide or phosphide of it, in K", "methods_and_checks": ["Our own mean-field simulations of thermal ALD on one face of the film, every 25 °C from 50 to 650 °C, with rate constants from plane-wave DFT: rev-vdW-DF2's structures and vibrations, and each functional's single points. Doses are 10 Pa of the precursor for 2 s and 100 Pa of each co-reactant for 10 s. optB88-vdW is close kin to rev-vdW-DF2, and RPBE has no dispersion, which can give a molecule a false barrier to landing. The model has only the film's own surface and buries free carbon only where a quantity says so, so it can miss the decomposition that ends a real window. It assumes that by-products never return, so that an uphill cycle can run, that a dose of Si or B limits itself, and that just one layer of a compound film can react in a cycle, and mixes freely. It also assumes that H and a co-reactant's own species don't crowd the precursor's, though in DFT's layers they do. Many windows rest on that, so a note gives rev-vdW-DF2's value with shared crowding where it differs. Each cycle has its own list of steps, whose choice can change a carbon-bearing precursor's growth hundreds of times, and decide whether there is any. A full layer can jam, since a step's products need their whole size in it, which can give a false lack of growth. Growth can be very sensitive to those sizes: making one residue 7% smaller cut one cycle's a hundredfold, and giving fragments that differ only in H their own sizes, in place of one, moved some onsets by over 200 K, in several functionals alike. Growth counts as the film's where it's near its composition, the precursor doesn't go on depositing with its residues, and no one foreign solid stays favoured, with over one atom a nm² of its foreign elements on the face, through all the doses (in unlimited growth, the precursor's) of the last cycle, or of most of the last ones where they swing. One usually is after some dose, so a real film may be impure. Growth doesn't count as self-limited where a longer dose of the precursor, or of a co-reactant with Al or Zn, was found to raise the deposit steeply, to several layers. All four functionals put every checked deposition from a halide, a carbonyl or RuO4 too far uphill, by about half of its enthalpy's mean size, so a lack of growth, or etching, may be false even where they agree. This model missed our pass mark against published processes (70% of each outcome right, and temperatures within 50 K, better than guessing their median and 75% in order). So did an earlier version, whose cases guided its changes. It ran at its own doses, on flat faces, and is fitted to no case, but wasn't built blind to any. Growth counted, self-limited or not, at any temperature that the paper tried, unless one foreign solid stayed favoured. The figures are rev-vdW-DF2's. Its new cases are too few for a pass. Of 6 processes that grew the metal, it grew it in 3, but all of those are just old cases with one more dose. In 6 that grew an oxide or a nitride, it grew no metal, but nothing else either. For 7 precursors, its temperatures of decomposition were a mean 219 K from the published ones (42% of the absolute temperature; +162 K with its sign), or 120 K (23%; +40 K) if their carbon can become graphite, against 85 K for guessing their median. Many of the published ones are only upper bounds, and one is disputed. On the old cases, which are no test of the changes, it grew the metal in 19 of the 24 that did (RPBE in 4, and rev-vdW-DF2 in 2 if every adsorbate crowds every other), and wrongly in 3 of the 11 that didn't. It was off by 78 K (16%; +58 K) in 18 lowest reported temperatures of growth, against 47 K for guessing, and by 267 K (50%; +255 K) in 8 of decomposition, or 126 K (24%; +37 K) with graphite, against 86 K. Temperatures outside 50 to 650 °C count as those ends, and without graphite 9 of the 15 precursors didn't decompose below 650 °C. Most of the processes that grew the metal burn the ligands of Ru, Rh or Ir, and none confirms the model's growth from a chloride, or of a silicide or an aluminide. The model also missed our pass mark on published processes for Co, Cu, Ni, Pt, W and four nitrides, with no silicide or aluminide among them. They were listed beforehand, but the model was then changed after runs on closely related cycles, and a few weren't calculated. In rev-vdW-DF2 it grew the metal in 13 of 15 that did (7 if every adsorbate crowds every other, and 4 in RPBE), though two of those were only a Cu precursor's own decomposition. The count stayed at 13 until more of nitrogen's steps were added, which made it 14, but that came after these results had been seen, so the gain is no test. It grew the metal in just 2 of 12 more that had been set aside as poorer tests. It grew a conducting nitride in 2 of 10 that did, and only from 450 °C. Of 28 that gave an oxide, another nitride or nothing, it wrongly grew the conductor in 11 (4 with that crowding), and nothing in 14. With O₂ or O₃ as the only co-reactant, all 12 processes of Co, Cu, Ni and W really gave oxides, but it gave the metal in 7. It was off by a mean 122 K (23% of the absolute temperature; +89 K with its sign) in 11 lowest reported temperatures of growth, most of all on the nitrides, against 79 K for guessing their median. In 11 temperatures of decomposition, many only bounds and none on Cu or Ni, it was off by 264 K (51%; +264 K), or 135 K (26%; +84 K) with graphite, against 66 K. Those figures count as 650 °C the 2 that didn't grow below that, and the 7 that didn't decompose (1 with graphite)."], "members": [{"member": "Ti(C6H6)2", "note": "No temperature can be given in r²SCAN+rVV10 and RPBE. With shared crowding, 823 K. Any metal from the precursor by itself grows at this compound face's rates, though it would soon cover the face, so such growth may be false. The precursor's carbon has no sink in the model's main runs, so any that stays shuts the face, and limits the growth by assumption. A lack of deposition by the precursor alone, or a window's upper end, is therefore no sign that it's stable. In the other limit, if its carbon can also become graphite with no barrier, which may be too easy, the precursor alone first goes on depositing at 400 °C in rev-vdW-DF2. Only bare C atoms and chains become graphite, so any other fragments can jam the face, and delay that by over 100 K.", "rev-vdW-DF2": 898.0, "optB88-vdW": 798.0}, {"member": "Ti(CH3)2Cp2", "note": "No temperature can be given in rev-vdW-DF2, r²SCAN+rVV10, optB88-vdW and RPBE. The precursor's carbon has no sink in the model's main runs, so any that stays shuts the face, and limits the growth by assumption. A lack of deposition by the precursor alone, or a window's upper end, is therefore no sign that it's stable. In the other limit, if its carbon can also become graphite with no barrier, which may be too easy, the precursor alone first goes on depositing at 500 °C in rev-vdW-DF2. Only bare C atoms and chains become graphite, so any other fragments can jam the face, and delay that by over 100 K."}, {"member": "Ti(CH3)Cl3", "note": "No temperature can be given in rev-vdW-DF2, r²SCAN+rVV10, optB88-vdW and RPBE. With shared crowding, 598 K. The precursor's carbon has no sink in the model's main runs, so any that stays shuts the face, and limits the growth by assumption. A lack of deposition by the precursor alone, or a window's upper end, is therefore no sign that it's stable. In the other limit, if its carbon can also become graphite with no barrier, which may be too easy, the precursor alone first goes on depositing at 200 °C in rev-vdW-DF2. Only bare C atoms and chains become graphite, so any other fragments can jam the face, and delay that by over 100 K. In optB88-vdW the equations couldn't be integrated at some temperatures up to 400 °C, which count as giving no growth."}, {"member": "Ti(CH3CH(CH3)O)4", "note": "No temperature can be given in RPBE. With shared crowding, 648 K. Any metal from the precursor by itself grows at this compound face's rates, though it would soon cover the face, so such growth may be false. The precursor's carbon has no sink in the model's main runs, so any that stays shuts the face, and limits the growth by assumption. A lack of deposition by the precursor alone, or a window's upper end, is therefore no sign that it's stable. In the other limit, if its carbon can also become graphite with no barrier, which may be too easy, the precursor alone first goes on depositing at 200 °C in rev-vdW-DF2. Only bare C atoms and chains become graphite, so any other fragments can jam the face, and delay that by over 100 K.", "rev-vdW-DF2": 598.0, "r²SCAN+rVV10": 648.0, "optB88-vdW": 698.0}, {"member": "Ti(N(CH3)2)2Cl2", "note": "No temperature can be given in RPBE. With shared crowding, 798 K. Any metal from the precursor by itself grows at this compound face's rates, though it would soon cover the face, so such growth may be false. The precursor's carbon has no sink in the model's main runs, so any that stays shuts the face, and limits the growth by assumption. A lack of deposition by the precursor alone, or a window's upper end, is therefore no sign that it's stable. In the other limit, if its carbon can also become graphite with no barrier, which may be too easy, the precursor alone first goes on depositing at 175 °C in rev-vdW-DF2. Only bare C atoms and chains become graphite, so any other fragments can jam the face, and delay that by over 100 K.", "rev-vdW-DF2": 548.0, "r²SCAN+rVV10": 598.0, "optB88-vdW": 548.0}, {"member": "Ti(N(CH3)2)3Cp", "note": "No temperature can be given in rev-vdW-DF2, r²SCAN+rVV10, optB88-vdW and RPBE. The precursor's carbon has no sink in the model's main runs, so any that stays shuts the face, and limits the growth by assumption. A lack of deposition by the precursor alone, or a window's upper end, is therefore no sign that it's stable. In the other limit, if its carbon can also become graphite with no barrier, which may be too easy, the precursor alone first goes on depositing at 575 °C in rev-vdW-DF2. Only bare C atoms and chains become graphite, so any other fragments can jam the face, and delay that by over 100 K."}, {"member": "Ti(N(CH3)2)4", "note": "No temperature can be given in rev-vdW-DF2, r²SCAN+rVV10, optB88-vdW and RPBE. The precursor's carbon has no sink in the model's main runs, so any that stays shuts the face, and limits the growth by assumption. A lack of deposition by the precursor alone, or a window's upper end, is therefore no sign that it's stable. In the other limit, if its carbon can also become graphite with no barrier, which may be too easy, the precursor alone first goes on depositing at 600 °C in rev-vdW-DF2. Only bare C atoms and chains become graphite, so any other fragments can jam the face, and delay that by over 100 K."}, {"member": "TiBr4", "note": "None up to 923 K in rev-vdW-DF2, r²SCAN+rVV10, optB88-vdW and RPBE."}, {"member": "TiCl4", "note": "None up to 923 K in rev-vdW-DF2, r²SCAN+rVV10, optB88-vdW and RPBE."}, {"member": "TiCpCl3", "note": "No temperature can be given in rev-vdW-DF2, r²SCAN+rVV10, optB88-vdW and RPBE. The precursor's carbon has no sink in the model's main runs, so any that stays shuts the face, and limits the growth by assumption. A lack of deposition by the precursor alone, or a window's upper end, is therefore no sign that it's stable. In the other limit, if its carbon can also become graphite with no barrier, which may be too easy, the precursor alone first goes on depositing at 475 °C in rev-vdW-DF2. Only bare C atoms and chains become graphite, so any other fragments can jam the face, and delay that by over 100 K."}, {"member": "TiF4", "note": "None up to 923 K in rev-vdW-DF2, r²SCAN+rVV10, optB88-vdW and RPBE. TiF3 leaves as fast as its vapour pressure in the model allows at 375 to 400 °C in r²SCAN+rVV10; 325 to 350 °C in optB88-vdW. That rate is an upper bound, and the pressure can be several powers of ten off, so any etching, onset or end of growth there is unsure."}, {"member": "TiI4", "note": "None up to 923 K in rev-vdW-DF2, r²SCAN+rVV10, optB88-vdW and RPBE."}], "agreement": {"margin": 25.0, "all methods": {"on_each_member's_sign": {"agree": 3, "disagree": 0}, "on_each_pair's_order": {"agree": 3, "disagree": 0}}, "optB88-vdW against rev-vdW-DF2": {"on_each_member's_sign": {"agree": 3, "disagree": 0}, "on_each_pair's_order": {"agree": 3, "disagree": 0}, "mean_difference": 0.0, "mean_absolute_difference_as_percent_of_the_mean_size": 9.8, "mean_absolute_difference_in_changes_between_members_as_percent_of_their_mean_size": 57.1}, "r²SCAN+rVV10 against rev-vdW-DF2": {"on_each_member's_sign": {"agree": 2, "disagree": 0}, "on_each_pair's_order": {"agree": 1, "disagree": 0}, "mean_difference": 50.0, "mean_absolute_difference_as_percent_of_the_mean_size": 8.7, "mean_absolute_difference_in_changes_between_members_as_percent_of_their_mean_size": 0.0}}}, {"quantity": "the lowest temperature at which one dose of the precursor by itself leaves a C atom a nm² in broken ligands, in K", "methods_and_checks": ["Our own mean-field simulations of thermal ALD on one face of the film, every 25 °C from 50 to 650 °C, with rate constants from plane-wave DFT: rev-vdW-DF2's structures and vibrations, and each functional's single points. Doses are 10 Pa of the precursor for 2 s and 100 Pa of each co-reactant for 10 s. optB88-vdW is close kin to rev-vdW-DF2, and RPBE has no dispersion, which can give a molecule a false barrier to landing. The model has only the film's own surface and buries free carbon only where a quantity says so, so it can miss the decomposition that ends a real window. It assumes that by-products never return, so that an uphill cycle can run, that a dose of Si or B limits itself, and that just one layer of a compound film can react in a cycle, and mixes freely. It also assumes that H and a co-reactant's own species don't crowd the precursor's, though in DFT's layers they do. Many windows rest on that, so a note gives rev-vdW-DF2's value with shared crowding where it differs. Each cycle has its own list of steps, whose choice can change a carbon-bearing precursor's growth hundreds of times, and decide whether there is any. A full layer can jam, since a step's products need their whole size in it, which can give a false lack of growth. Growth can be very sensitive to those sizes: making one residue 7% smaller cut one cycle's a hundredfold, and giving fragments that differ only in H their own sizes, in place of one, moved some onsets by over 200 K, in several functionals alike. Growth counts as the film's where it's near its composition, the precursor doesn't go on depositing with its residues, and no one foreign solid stays favoured, with over one atom a nm² of its foreign elements on the face, through all the doses (in unlimited growth, the precursor's) of the last cycle, or of most of the last ones where they swing. One usually is after some dose, so a real film may be impure. Growth doesn't count as self-limited where a longer dose of the precursor, or of a co-reactant with Al or Zn, was found to raise the deposit steeply, to several layers. All four functionals put every checked deposition from a halide, a carbonyl or RuO4 too far uphill, by about half of its enthalpy's mean size, so a lack of growth, or etching, may be false even where they agree. This model missed our pass mark against published processes (70% of each outcome right, and temperatures within 50 K, better than guessing their median and 75% in order). So did an earlier version, whose cases guided its changes. It ran at its own doses, on flat faces, and is fitted to no case, but wasn't built blind to any. Growth counted, self-limited or not, at any temperature that the paper tried, unless one foreign solid stayed favoured. The figures are rev-vdW-DF2's. Its new cases are too few for a pass. Of 6 processes that grew the metal, it grew it in 3, but all of those are just old cases with one more dose. In 6 that grew an oxide or a nitride, it grew no metal, but nothing else either. For 7 precursors, its temperatures of decomposition were a mean 219 K from the published ones (42% of the absolute temperature; +162 K with its sign), or 120 K (23%; +40 K) if their carbon can become graphite, against 85 K for guessing their median. Many of the published ones are only upper bounds, and one is disputed. On the old cases, which are no test of the changes, it grew the metal in 19 of the 24 that did (RPBE in 4, and rev-vdW-DF2 in 2 if every adsorbate crowds every other), and wrongly in 3 of the 11 that didn't. It was off by 78 K (16%; +58 K) in 18 lowest reported temperatures of growth, against 47 K for guessing, and by 267 K (50%; +255 K) in 8 of decomposition, or 126 K (24%; +37 K) with graphite, against 86 K. Temperatures outside 50 to 650 °C count as those ends, and without graphite 9 of the 15 precursors didn't decompose below 650 °C. Most of the processes that grew the metal burn the ligands of Ru, Rh or Ir, and none confirms the model's growth from a chloride, or of a silicide or an aluminide. The model also missed our pass mark on published processes for Co, Cu, Ni, Pt, W and four nitrides, with no silicide or aluminide among them. They were listed beforehand, but the model was then changed after runs on closely related cycles, and a few weren't calculated. In rev-vdW-DF2 it grew the metal in 13 of 15 that did (7 if every adsorbate crowds every other, and 4 in RPBE), though two of those were only a Cu precursor's own decomposition. The count stayed at 13 until more of nitrogen's steps were added, which made it 14, but that came after these results had been seen, so the gain is no test. It grew the metal in just 2 of 12 more that had been set aside as poorer tests. It grew a conducting nitride in 2 of 10 that did, and only from 450 °C. Of 28 that gave an oxide, another nitride or nothing, it wrongly grew the conductor in 11 (4 with that crowding), and nothing in 14. With O₂ or O₃ as the only co-reactant, all 12 processes of Co, Cu, Ni and W really gave oxides, but it gave the metal in 7. It was off by a mean 122 K (23% of the absolute temperature; +89 K with its sign) in 11 lowest reported temperatures of growth, most of all on the nitrides, against 79 K for guessing their median. In 11 temperatures of decomposition, many only bounds and none on Cu or Ni, it was off by 264 K (51%; +264 K), or 135 K (26%; +84 K) with graphite, against 66 K. Those figures count as 650 °C the 2 that didn't grow below that, and the 7 that didn't decompose (1 with graphite)."], "members": [{"member": "Ti(C6H6)2", "note": "None up to 923 K in RPBE. With shared crowding, 648 K. Any metal from the precursor by itself grows at this compound face's rates, though it would soon cover the face, so such growth may be false. The precursor's carbon has no sink in the model's main runs, so any that stays shuts the face, and limits the growth by assumption. A lack of deposition by the precursor alone, or a window's upper end, is therefore no sign that it's stable. In the other limit, if its carbon can also become graphite with no barrier, which may be too easy, the precursor alone first goes on depositing at 400 °C in rev-vdW-DF2. Only bare C atoms and chains become graphite, so any other fragments can jam the face, and delay that by over 100 K.", "rev-vdW-DF2": 623.0, "r²SCAN+rVV10": 673.0, "optB88-vdW": 673.0}, {"member": "Ti(CH3)2Cp2", "note": "None up to 923 K in RPBE. Perhaps lower in rev-vdW-DF2, r²SCAN+rVV10 and optB88-vdW. The precursor's carbon has no sink in the model's main runs, so any that stays shuts the face, and limits the growth by assumption. A lack of deposition by the precursor alone, or a window's upper end, is therefore no sign that it's stable. In the other limit, if its carbon can also become graphite with no barrier, which may be too easy, the precursor alone first goes on depositing at 500 °C in rev-vdW-DF2. Only bare C atoms and chains become graphite, so any other fragments can jam the face, and delay that by over 100 K.", "rev-vdW-DF2": 323.0, "r²SCAN+rVV10": 323.0, "optB88-vdW": 323.0}, {"member": "Ti(CH3)Cl3", "note": "None up to 923 K in RPBE. Perhaps lower in rev-vdW-DF2, r²SCAN+rVV10 and optB88-vdW. With shared crowding, 473 K. The precursor's carbon has no sink in the model's main runs, so any that stays shuts the face, and limits the growth by assumption. A lack of deposition by the precursor alone, or a window's upper end, is therefore no sign that it's stable. In the other limit, if its carbon can also become graphite with no barrier, which may be too easy, the precursor alone first goes on depositing at 200 °C in rev-vdW-DF2. Only bare C atoms and chains become graphite, so any other fragments can jam the face, and delay that by over 100 K. In optB88-vdW the equations couldn't be integrated at some temperatures up to 400 °C, which count as giving no growth.", "rev-vdW-DF2": 323.0, "r²SCAN+rVV10": 323.0, "optB88-vdW": 323.0}, {"member": "Ti(CH3CH(CH3)O)4", "note": "None up to 923 K in RPBE. Any metal from the precursor by itself grows at this compound face's rates, though it would soon cover the face, so such growth may be false. The precursor's carbon has no sink in the model's main runs, so any that stays shuts the face, and limits the growth by assumption. A lack of deposition by the precursor alone, or a window's upper end, is therefore no sign that it's stable. In the other limit, if its carbon can also become graphite with no barrier, which may be too easy, the precursor alone first goes on depositing at 200 °C in rev-vdW-DF2. Only bare C atoms and chains become graphite, so any other fragments can jam the face, and delay that by over 100 K.", "rev-vdW-DF2": 398.0, "r²SCAN+rVV10": 448.0, "optB88-vdW": 448.0}, {"member": "Ti(N(CH3)2)2Cl2", "note": "None up to 923 K in RPBE. Perhaps lower in rev-vdW-DF2, r²SCAN+rVV10 and optB88-vdW. Any metal from the precursor by itself grows at this compound face's rates, though it would soon cover the face, so such growth may be false. The precursor's carbon has no sink in the model's main runs, so any that stays shuts the face, and limits the growth by assumption. A lack of deposition by the precursor alone, or a window's upper end, is therefore no sign that it's stable. In the other limit, if its carbon can also become graphite with no barrier, which may be too easy, the precursor alone first goes on depositing at 175 °C in rev-vdW-DF2. Only bare C atoms and chains become graphite, so any other fragments can jam the face, and delay that by over 100 K.", "rev-vdW-DF2": 323.0, "r²SCAN+rVV10": 323.0, "optB88-vdW": 323.0}, {"member": "Ti(N(CH3)2)3Cp", "note": "None up to 923 K in RPBE. Perhaps lower in rev-vdW-DF2, r²SCAN+rVV10 and optB88-vdW. With shared crowding, none. The precursor's carbon has no sink in the model's main runs, so any that stays shuts the face, and limits the growth by assumption. A lack of deposition by the precursor alone, or a window's upper end, is therefore no sign that it's stable. In the other limit, if its carbon can also become graphite with no barrier, which may be too easy, the precursor alone first goes on depositing at 575 °C in rev-vdW-DF2. Only bare C atoms and chains become graphite, so any other fragments can jam the face, and delay that by over 100 K.", "rev-vdW-DF2": 323.0, "r²SCAN+rVV10": 323.0, "optB88-vdW": 323.0}, {"member": "Ti(N(CH3)2)4", "note": "None up to 923 K in RPBE. Perhaps lower in rev-vdW-DF2, r²SCAN+rVV10 and optB88-vdW. The precursor's carbon has no sink in the model's main runs, so any that stays shuts the face, and limits the growth by assumption. A lack of deposition by the precursor alone, or a window's upper end, is therefore no sign that it's stable. In the other limit, if its carbon can also become graphite with no barrier, which may be too easy, the precursor alone first goes on depositing at 600 °C in rev-vdW-DF2. Only bare C atoms and chains become graphite, so any other fragments can jam the face, and delay that by over 100 K.", "rev-vdW-DF2": 323.0, "r²SCAN+rVV10": 323.0, "optB88-vdW": 323.0}, {"member": "TiCpCl3", "note": "None up to 923 K in RPBE. With shared crowding, 798 K. The precursor's carbon has no sink in the model's main runs, so any that stays shuts the face, and limits the growth by assumption. A lack of deposition by the precursor alone, or a window's upper end, is therefore no sign that it's stable. In the other limit, if its carbon can also become graphite with no barrier, which may be too easy, the precursor alone first goes on depositing at 475 °C in rev-vdW-DF2. Only bare C atoms and chains become graphite, so any other fragments can jam the face, and delay that by over 100 K.", "rev-vdW-DF2": 598.0, "r²SCAN+rVV10": 598.0, "optB88-vdW": 573.0}], "agreement": {"margin": 25.0, "all methods": {"on_each_member's_sign": {"agree": 8, "disagree": 0}, "on_each_pair's_order": {"agree": 17, "disagree": 0, "too_close_to_tell": 11}}, "r²SCAN+rVV10 against rev-vdW-DF2": {"on_each_member's_sign": {"agree": 8, "disagree": 0}, "on_each_pair's_order": {"agree": 17, "disagree": 0, "too_close_to_tell": 11}, "mean_difference": 12.5, "mean_absolute_difference_as_percent_of_the_mean_size": 3.1, "mean_absolute_difference_in_changes_between_members_as_percent_of_their_mean_size": 16.2}, "optB88-vdW against rev-vdW-DF2": {"on_each_member's_sign": {"agree": 8, "disagree": 0}, "on_each_pair's_order": {"agree": 17, "disagree": 0, "too_close_to_tell": 11}, "mean_difference": 9.38, "mean_absolute_difference_as_percent_of_the_mean_size": 3.9, "mean_absolute_difference_in_changes_between_members_as_percent_of_their_mean_size": 20.9}}}, {"quantity": "the lowest temperature at which the precursor by itself goes on depositing if its carbon can also become graphite with no barrier, in K", "methods_and_checks": ["Our own mean-field simulations of thermal ALD on one face of the film, every 25 °C from 50 to 650 °C, with rate constants from plane-wave DFT: rev-vdW-DF2's structures and vibrations, and each functional's single points. Doses are 10 Pa of the precursor for 2 s and 100 Pa of each co-reactant for 10 s. optB88-vdW is close kin to rev-vdW-DF2, and RPBE has no dispersion, which can give a molecule a false barrier to landing. The model has only the film's own surface and buries free carbon only where a quantity says so, so it can miss the decomposition that ends a real window. It assumes that by-products never return, so that an uphill cycle can run, that a dose of Si or B limits itself, and that just one layer of a compound film can react in a cycle, and mixes freely. It also assumes that H and a co-reactant's own species don't crowd the precursor's, though in DFT's layers they do. Many windows rest on that, so a note gives rev-vdW-DF2's value with shared crowding where it differs. Each cycle has its own list of steps, whose choice can change a carbon-bearing precursor's growth hundreds of times, and decide whether there is any. A full layer can jam, since a step's products need their whole size in it, which can give a false lack of growth. Growth can be very sensitive to those sizes: making one residue 7% smaller cut one cycle's a hundredfold, and giving fragments that differ only in H their own sizes, in place of one, moved some onsets by over 200 K, in several functionals alike. Growth counts as the film's where it's near its composition, the precursor doesn't go on depositing with its residues, and no one foreign solid stays favoured, with over one atom a nm² of its foreign elements on the face, through all the doses (in unlimited growth, the precursor's) of the last cycle, or of most of the last ones where they swing. One usually is after some dose, so a real film may be impure. Growth doesn't count as self-limited where a longer dose of the precursor, or of a co-reactant with Al or Zn, was found to raise the deposit steeply, to several layers. All four functionals put every checked deposition from a halide, a carbonyl or RuO4 too far uphill, by about half of its enthalpy's mean size, so a lack of growth, or etching, may be false even where they agree. This model missed our pass mark against published processes (70% of each outcome right, and temperatures within 50 K, better than guessing their median and 75% in order). So did an earlier version, whose cases guided its changes. It ran at its own doses, on flat faces, and is fitted to no case, but wasn't built blind to any. Growth counted, self-limited or not, at any temperature that the paper tried, unless one foreign solid stayed favoured. The figures are rev-vdW-DF2's. Its new cases are too few for a pass. Of 6 processes that grew the metal, it grew it in 3, but all of those are just old cases with one more dose. In 6 that grew an oxide or a nitride, it grew no metal, but nothing else either. For 7 precursors, its temperatures of decomposition were a mean 219 K from the published ones (42% of the absolute temperature; +162 K with its sign), or 120 K (23%; +40 K) if their carbon can become graphite, against 85 K for guessing their median. Many of the published ones are only upper bounds, and one is disputed. On the old cases, which are no test of the changes, it grew the metal in 19 of the 24 that did (RPBE in 4, and rev-vdW-DF2 in 2 if every adsorbate crowds every other), and wrongly in 3 of the 11 that didn't. It was off by 78 K (16%; +58 K) in 18 lowest reported temperatures of growth, against 47 K for guessing, and by 267 K (50%; +255 K) in 8 of decomposition, or 126 K (24%; +37 K) with graphite, against 86 K. Temperatures outside 50 to 650 °C count as those ends, and without graphite 9 of the 15 precursors didn't decompose below 650 °C. Most of the processes that grew the metal burn the ligands of Ru, Rh or Ir, and none confirms the model's growth from a chloride, or of a silicide or an aluminide. The model also missed our pass mark on published processes for Co, Cu, Ni, Pt, W and four nitrides, with no silicide or aluminide among them. They were listed beforehand, but the model was then changed after runs on closely related cycles, and a few weren't calculated. In rev-vdW-DF2 it grew the metal in 13 of 15 that did (7 if every adsorbate crowds every other, and 4 in RPBE), though two of those were only a Cu precursor's own decomposition. The count stayed at 13 until more of nitrogen's steps were added, which made it 14, but that came after these results had been seen, so the gain is no test. It grew the metal in just 2 of 12 more that had been set aside as poorer tests. It grew a conducting nitride in 2 of 10 that did, and only from 450 °C. Of 28 that gave an oxide, another nitride or nothing, it wrongly grew the conductor in 11 (4 with that crowding), and nothing in 14. With O₂ or O₃ as the only co-reactant, all 12 processes of Co, Cu, Ni and W really gave oxides, but it gave the metal in 7. It was off by a mean 122 K (23% of the absolute temperature; +89 K with its sign) in 11 lowest reported temperatures of growth, most of all on the nitrides, against 79 K for guessing their median. In 11 temperatures of decomposition, many only bounds and none on Cu or Ni, it was off by 264 K (51%; +264 K), or 135 K (26%; +84 K) with graphite, against 66 K. Those figures count as 650 °C the 2 that didn't grow below that, and the 7 that didn't decompose (1 with graphite)."], "members": [{"member": "Ti(C6H6)2", "note": "No temperature can be given in RPBE. Any metal from the precursor by itself grows at this compound face's rates, though it would soon cover the face, so such growth may be false. The precursor's carbon has no sink in the model's main runs, so any that stays shuts the face, and limits the growth by assumption. A lack of deposition by the precursor alone, or a window's upper end, is therefore no sign that it's stable. In the other limit, if its carbon can also become graphite with no barrier, which may be too easy, the precursor alone first goes on depositing at 400 °C in rev-vdW-DF2. Only bare C atoms and chains become graphite, so any other fragments can jam the face, and delay that by over 100 K.", "rev-vdW-DF2": 673.0, "r²SCAN+rVV10": 698.0, "optB88-vdW": 648.0}, {"member": "Ti(CH3)2Cp2", "note": "No temperature can be given in RPBE. With shared crowding, none. The precursor's carbon has no sink in the model's main runs, so any that stays shuts the face, and limits the growth by assumption. A lack of deposition by the precursor alone, or a window's upper end, is therefore no sign that it's stable. In the other limit, if its carbon can also become graphite with no barrier, which may be too easy, the precursor alone first goes on depositing at 500 °C in rev-vdW-DF2. Only bare C atoms and chains become graphite, so any other fragments can jam the face, and delay that by over 100 K.", "rev-vdW-DF2": 773.0, "r²SCAN+rVV10": 798.0, "optB88-vdW": 748.0}, {"member": "Ti(CH3)Cl3", "note": "No temperature can be given in RPBE. With shared crowding, 498 K. The precursor's carbon has no sink in the model's main runs, so any that stays shuts the face, and limits the growth by assumption. A lack of deposition by the precursor alone, or a window's upper end, is therefore no sign that it's stable. In the other limit, if its carbon can also become graphite with no barrier, which may be too easy, the precursor alone first goes on depositing at 200 °C in rev-vdW-DF2. Only bare C atoms and chains become graphite, so any other fragments can jam the face, and delay that by over 100 K. In optB88-vdW the equations couldn't be integrated at some temperatures up to 400 °C, which count as giving no growth.", "rev-vdW-DF2": 473.0, "r²SCAN+rVV10": 523.0, "optB88-vdW": 473.0}, {"member": "Ti(CH3CH(CH3)O)4", "note": "No temperature can be given in RPBE. With shared crowding, 498 K. Any metal from the precursor by itself grows at this compound face's rates, though it would soon cover the face, so such growth may be false. The precursor's carbon has no sink in the model's main runs, so any that stays shuts the face, and limits the growth by assumption. A lack of deposition by the precursor alone, or a window's upper end, is therefore no sign that it's stable. In the other limit, if its carbon can also become graphite with no barrier, which may be too easy, the precursor alone first goes on depositing at 200 °C in rev-vdW-DF2. Only bare C atoms and chains become graphite, so any other fragments can jam the face, and delay that by over 100 K.", "rev-vdW-DF2": 473.0, "r²SCAN+rVV10": 523.0, "optB88-vdW": 498.0}, {"member": "Ti(N(CH3)2)2Cl2", "note": "No temperature can be given in RPBE. With shared crowding, 798 K. Any metal from the precursor by itself grows at this compound face's rates, though it would soon cover the face, so such growth may be false. The precursor's carbon has no sink in the model's main runs, so any that stays shuts the face, and limits the growth by assumption. A lack of deposition by the precursor alone, or a window's upper end, is therefore no sign that it's stable. In the other limit, if its carbon can also become graphite with no barrier, which may be too easy, the precursor alone first goes on depositing at 175 °C in rev-vdW-DF2. Only bare C atoms and chains become graphite, so any other fragments can jam the face, and delay that by over 100 K.", "rev-vdW-DF2": 448.0, "r²SCAN+rVV10": 548.0, "optB88-vdW": 523.0}, {"member": "Ti(N(CH3)2)3Cp", "note": "No temperature can be given in RPBE. With shared crowding, none. The precursor's carbon has no sink in the model's main runs, so any that stays shuts the face, and limits the growth by assumption. A lack of deposition by the precursor alone, or a window's upper end, is therefore no sign that it's stable. In the other limit, if its carbon can also become graphite with no barrier, which may be too easy, the precursor alone first goes on depositing at 575 °C in rev-vdW-DF2. Only bare C atoms and chains become graphite, so any other fragments can jam the face, and delay that by over 100 K.", "rev-vdW-DF2": 848.0, "r²SCAN+rVV10": 923.0, "optB88-vdW": 848.0}, {"member": "Ti(N(CH3)2)4", "note": "No temperature can be given in RPBE. With shared crowding, none. The precursor's carbon has no sink in the model's main runs, so any that stays shuts the face, and limits the growth by assumption. A lack of deposition by the precursor alone, or a window's upper end, is therefore no sign that it's stable. In the other limit, if its carbon can also become graphite with no barrier, which may be too easy, the precursor alone first goes on depositing at 600 °C in rev-vdW-DF2. Only bare C atoms and chains become graphite, so any other fragments can jam the face, and delay that by over 100 K.", "rev-vdW-DF2": 873.0, "r²SCAN+rVV10": 923.0, "optB88-vdW": 898.0}, {"member": "TiCpCl3", "note": "No temperature can be given in RPBE. The precursor's carbon has no sink in the model's main runs, so any that stays shuts the face, and limits the growth by assumption. A lack of deposition by the precursor alone, or a window's upper end, is therefore no sign that it's stable. In the other limit, if its carbon can also become graphite with no barrier, which may be too easy, the precursor alone first goes on depositing at 475 °C in rev-vdW-DF2. Only bare C atoms and chains become graphite, so any other fragments can jam the face, and delay that by over 100 K.", "rev-vdW-DF2": 748.0, "r²SCAN+rVV10": 623.0, "optB88-vdW": 573.0}], "agreement": {"margin": 25.0, "all methods": {"on_each_member's_sign": {"agree": 8, "disagree": 0}, "on_each_pair's_order": {"agree": 22, "disagree": 1, "too_close_to_tell": 5}}, "r²SCAN+rVV10 against rev-vdW-DF2": {"on_each_member's_sign": {"agree": 8, "disagree": 0}, "on_each_pair's_order": {"agree": 22, "disagree": 1, "too_close_to_tell": 5}, "mean_difference": 31.2, "mean_absolute_difference_as_percent_of_the_mean_size": 9.4, "mean_absolute_difference_in_changes_between_members_as_percent_of_their_mean_size": 32.6}, "optB88-vdW against rev-vdW-DF2": {"on_each_member's_sign": {"agree": 8, "disagree": 0}, "on_each_pair's_order": {"agree": 22, "disagree": 1, "too_close_to_tell": 5}, "mean_difference": -12.5, "mean_absolute_difference_as_percent_of_the_mean_size": 6.6, "mean_absolute_difference_in_changes_between_members_as_percent_of_their_mean_size": 36.9}}}, {"quantity": "the width of the film's window of self-limited growth up to 400 °C, in K (25 for each temperature in it)", "methods_and_checks": ["Our own mean-field simulations of thermal ALD on one face of the film, every 25 °C from 50 to 650 °C, with rate constants from plane-wave DFT: rev-vdW-DF2's structures and vibrations, and each functional's single points. Doses are 10 Pa of the precursor for 2 s and 100 Pa of each co-reactant for 10 s. optB88-vdW is close kin to rev-vdW-DF2, and RPBE has no dispersion, which can give a molecule a false barrier to landing. The model has only the film's own surface and buries free carbon only where a quantity says so, so it can miss the decomposition that ends a real window. It assumes that by-products never return, so that an uphill cycle can run, that a dose of Si or B limits itself, and that just one layer of a compound film can react in a cycle, and mixes freely. It also assumes that H and a co-reactant's own species don't crowd the precursor's, though in DFT's layers they do. Many windows rest on that, so a note gives rev-vdW-DF2's value with shared crowding where it differs. Each cycle has its own list of steps, whose choice can change a carbon-bearing precursor's growth hundreds of times, and decide whether there is any. A full layer can jam, since a step's products need their whole size in it, which can give a false lack of growth. Growth can be very sensitive to those sizes: making one residue 7% smaller cut one cycle's a hundredfold, and giving fragments that differ only in H their own sizes, in place of one, moved some onsets by over 200 K, in several functionals alike. Growth counts as the film's where it's near its composition, the precursor doesn't go on depositing with its residues, and no one foreign solid stays favoured, with over one atom a nm² of its foreign elements on the face, through all the doses (in unlimited growth, the precursor's) of the last cycle, or of most of the last ones where they swing. One usually is after some dose, so a real film may be impure. Growth doesn't count as self-limited where a longer dose of the precursor, or of a co-reactant with Al or Zn, was found to raise the deposit steeply, to several layers. All four functionals put every checked deposition from a halide, a carbonyl or RuO4 too far uphill, by about half of its enthalpy's mean size, so a lack of growth, or etching, may be false even where they agree. This model missed our pass mark against published processes (70% of each outcome right, and temperatures within 50 K, better than guessing their median and 75% in order). So did an earlier version, whose cases guided its changes. It ran at its own doses, on flat faces, and is fitted to no case, but wasn't built blind to any. Growth counted, self-limited or not, at any temperature that the paper tried, unless one foreign solid stayed favoured. The figures are rev-vdW-DF2's. Its new cases are too few for a pass. Of 6 processes that grew the metal, it grew it in 3, but all of those are just old cases with one more dose. In 6 that grew an oxide or a nitride, it grew no metal, but nothing else either. For 7 precursors, its temperatures of decomposition were a mean 219 K from the published ones (42% of the absolute temperature; +162 K with its sign), or 120 K (23%; +40 K) if their carbon can become graphite, against 85 K for guessing their median. Many of the published ones are only upper bounds, and one is disputed. On the old cases, which are no test of the changes, it grew the metal in 19 of the 24 that did (RPBE in 4, and rev-vdW-DF2 in 2 if every adsorbate crowds every other), and wrongly in 3 of the 11 that didn't. It was off by 78 K (16%; +58 K) in 18 lowest reported temperatures of growth, against 47 K for guessing, and by 267 K (50%; +255 K) in 8 of decomposition, or 126 K (24%; +37 K) with graphite, against 86 K. Temperatures outside 50 to 650 °C count as those ends, and without graphite 9 of the 15 precursors didn't decompose below 650 °C. Most of the processes that grew the metal burn the ligands of Ru, Rh or Ir, and none confirms the model's growth from a chloride, or of a silicide or an aluminide. The model also missed our pass mark on published processes for Co, Cu, Ni, Pt, W and four nitrides, with no silicide or aluminide among them. They were listed beforehand, but the model was then changed after runs on closely related cycles, and a few weren't calculated. In rev-vdW-DF2 it grew the metal in 13 of 15 that did (7 if every adsorbate crowds every other, and 4 in RPBE), though two of those were only a Cu precursor's own decomposition. The count stayed at 13 until more of nitrogen's steps were added, which made it 14, but that came after these results had been seen, so the gain is no test. It grew the metal in just 2 of 12 more that had been set aside as poorer tests. It grew a conducting nitride in 2 of 10 that did, and only from 450 °C. Of 28 that gave an oxide, another nitride or nothing, it wrongly grew the conductor in 11 (4 with that crowding), and nothing in 14. With O₂ or O₃ as the only co-reactant, all 12 processes of Co, Cu, Ni and W really gave oxides, but it gave the metal in 7. It was off by a mean 122 K (23% of the absolute temperature; +89 K with its sign) in 11 lowest reported temperatures of growth, most of all on the nitrides, against 79 K for guessing their median. In 11 temperatures of decomposition, many only bounds and none on Cu or Ni, it was off by 264 K (51%; +264 K), or 135 K (26%; +84 K) with graphite, against 66 K. Those figures count as 650 °C the 2 that didn't grow below that, and the 7 that didn't decompose (1 with graphite)."], "members": [{"member": "Ti(C6H6)2", "note": "Any metal from the precursor by itself grows at this compound face's rates, though it would soon cover the face, so such growth may be false. The precursor's carbon has no sink in the model's main runs, so any that stays shuts the face, and limits the growth by assumption. A lack of deposition by the precursor alone, or a window's upper end, is therefore no sign that it's stable. In the other limit, if its carbon can also become graphite with no barrier, which may be too easy, the precursor alone first goes on depositing at 400 °C in rev-vdW-DF2. Only bare C atoms and chains become graphite, so any other fragments can jam the face, and delay that by over 100 K. ", "rev-vdW-DF2": 0.0, "r²SCAN+rVV10": 0.0, "optB88-vdW": 0.0, "RPBE": 0.0}, {"member": "Ti(CH3)2Cp2", "note": "The precursor's carbon has no sink in the model's main runs, so any that stays shuts the face, and limits the growth by assumption. A lack of deposition by the precursor alone, or a window's upper end, is therefore no sign that it's stable. In the other limit, if its carbon can also become graphite with no barrier, which may be too easy, the precursor alone first goes on depositing at 500 °C in rev-vdW-DF2. Only bare C atoms and chains become graphite, so any other fragments can jam the face, and delay that by over 100 K.", "rev-vdW-DF2": 0.0, "r²SCAN+rVV10": 0.0, "optB88-vdW": 0.0, "RPBE": 0.0}, {"member": "Ti(CH3)Cl3", "note": "The precursor's carbon has no sink in the model's main runs, so any that stays shuts the face, and limits the growth by assumption. A lack of deposition by the precursor alone, or a window's upper end, is therefore no sign that it's stable. In the other limit, if its carbon can also become graphite with no barrier, which may be too easy, the precursor alone first goes on depositing at 200 °C in rev-vdW-DF2. Only bare C atoms and chains become graphite, so any other fragments can jam the face, and delay that by over 100 K. In optB88-vdW the equations couldn't be integrated at some temperatures up to 400 °C, which count as giving no growth.", "rev-vdW-DF2": 0.0, "r²SCAN+rVV10": 0.0, "optB88-vdW": 0.0, "RPBE": 0.0}, {"member": "Ti(CH3CH(CH3)O)4", "note": "Any metal from the precursor by itself grows at this compound face's rates, though it would soon cover the face, so such growth may be false. The precursor's carbon has no sink in the model's main runs, so any that stays shuts the face, and limits the growth by assumption. A lack of deposition by the precursor alone, or a window's upper end, is therefore no sign that it's stable. In the other limit, if its carbon can also become graphite with no barrier, which may be too easy, the precursor alone first goes on depositing at 200 °C in rev-vdW-DF2. Only bare C atoms and chains become graphite, so any other fragments can jam the face, and delay that by over 100 K.", "rev-vdW-DF2": 0.0, "r²SCAN+rVV10": 0.0, "optB88-vdW": 0.0, "RPBE": 0.0}, {"member": "Ti(N(CH3)2)2Cl2", "note": "Any metal from the precursor by itself grows at this compound face's rates, though it would soon cover the face, so such growth may be false. The precursor's carbon has no sink in the model's main runs, so any that stays shuts the face, and limits the growth by assumption. A lack of deposition by the precursor alone, or a window's upper end, is therefore no sign that it's stable. In the other limit, if its carbon can also become graphite with no barrier, which may be too easy, the precursor alone first goes on depositing at 175 °C in rev-vdW-DF2. Only bare C atoms and chains become graphite, so any other fragments can jam the face, and delay that by over 100 K.", "rev-vdW-DF2": 0.0, "r²SCAN+rVV10": 0.0, "optB88-vdW": 0.0, "RPBE": 0.0}, {"member": "Ti(N(CH3)2)3Cp", "note": "The precursor's carbon has no sink in the model's main runs, so any that stays shuts the face, and limits the growth by assumption. A lack of deposition by the precursor alone, or a window's upper end, is therefore no sign that it's stable. In the other limit, if its carbon can also become graphite with no barrier, which may be too easy, the precursor alone first goes on depositing at 575 °C in rev-vdW-DF2. Only bare C atoms and chains become graphite, so any other fragments can jam the face, and delay that by over 100 K.", "rev-vdW-DF2": 0.0, "r²SCAN+rVV10": 0.0, "optB88-vdW": 0.0, "RPBE": 0.0}, {"member": "Ti(N(CH3)2)4", "note": "The precursor's carbon has no sink in the model's main runs, so any that stays shuts the face, and limits the growth by assumption. A lack of deposition by the precursor alone, or a window's upper end, is therefore no sign that it's stable. In the other limit, if its carbon can also become graphite with no barrier, which may be too easy, the precursor alone first goes on depositing at 600 °C in rev-vdW-DF2. Only bare C atoms and chains become graphite, so any other fragments can jam the face, and delay that by over 100 K.", "rev-vdW-DF2": 0.0, "r²SCAN+rVV10": 0.0, "optB88-vdW": 0.0, "RPBE": 0.0}, {"member": "TiBr4", "rev-vdW-DF2": 0.0, "r²SCAN+rVV10": 0.0, "optB88-vdW": 0.0, "RPBE": 0.0}, {"member": "TiCl4", "rev-vdW-DF2": 0.0, "r²SCAN+rVV10": 0.0, "optB88-vdW": 0.0, "RPBE": 0.0}, {"member": "TiCpCl3", "note": "The precursor's carbon has no sink in the model's main runs, so any that stays shuts the face, and limits the growth by assumption. A lack of deposition by the precursor alone, or a window's upper end, is therefore no sign that it's stable. In the other limit, if its carbon can also become graphite with no barrier, which may be too easy, the precursor alone first goes on depositing at 475 °C in rev-vdW-DF2. Only bare C atoms and chains become graphite, so any other fragments can jam the face, and delay that by over 100 K.", "rev-vdW-DF2": 0.0, "r²SCAN+rVV10": 0.0, "optB88-vdW": 0.0, "RPBE": 0.0}, {"member": "TiF4", "note": "TiF3 leaves as fast as its vapour pressure in the model allows at 375 to 425 °C in r²SCAN+rVV10; 325 to 350 °C in optB88-vdW. That rate is an upper bound, and the pressure can be several powers of ten off, so any etching, onset or end of growth there is unsure.", "rev-vdW-DF2": 0.0, "r²SCAN+rVV10": 0.0, "optB88-vdW": 0.0, "RPBE": 0.0}, {"member": "TiI4", "rev-vdW-DF2": 0.0, "r²SCAN+rVV10": 0.0, "optB88-vdW": 0.0, "RPBE": 0.0}], "agreement": {"margin": 25.0, "all methods but RPBE": {"on_each_member's_sign": {"agree": 0, "disagree": 0, "too_close_to_tell": 12}, "on_each_pair's_order": {"agree": 0, "disagree": 0, "too_close_to_tell": 66}}, "all methods": {"on_each_member's_sign": {"agree": 0, "disagree": 0, "too_close_to_tell": 12}, "on_each_pair's_order": {"agree": 0, "disagree": 0, "too_close_to_tell": 66}}, "r²SCAN+rVV10 against rev-vdW-DF2": {"on_each_member's_sign": {"agree": 0, "disagree": 0, "too_close_to_tell": 12}, "on_each_pair's_order": {"agree": 0, "disagree": 0, "too_close_to_tell": 66}, "mean_difference": 0.0, "mean_absolute_difference_as_percent_of_the_mean_size": null, "mean_absolute_difference_in_changes_between_members_as_percent_of_their_mean_size": null}, "optB88-vdW against rev-vdW-DF2": {"on_each_member's_sign": {"agree": 0, "disagree": 0, "too_close_to_tell": 12}, "on_each_pair's_order": {"agree": 0, "disagree": 0, "too_close_to_tell": 66}, "mean_difference": 0.0, "mean_absolute_difference_as_percent_of_the_mean_size": null, "mean_absolute_difference_in_changes_between_members_as_percent_of_their_mean_size": null}, "RPBE against rev-vdW-DF2": {"on_each_member's_sign": {"agree": 0, "disagree": 0, "too_close_to_tell": 12}, "on_each_pair's_order": {"agree": 0, "disagree": 0, "too_close_to_tell": 66}, "mean_difference": 0.0, "mean_absolute_difference_as_percent_of_the_mean_size": null, "mean_absolute_difference_in_changes_between_members_as_percent_of_their_mean_size": null}}}]}